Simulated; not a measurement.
{"reaction": "VOCl3 + SiH3 → VOCl2 + SiH3Cl", "what": "Abstraction in the gas: SiH3 takes Cl from V.", "about": "One reaction of two uncharged molecules in the gas. The first is a precursor for atomic layer or chemical vapour deposition, a fragment of one or the product of its earlier exchanges, and the other a co-reactant, etchant, by-product or radical that it may meet. Such reactions run where doses overlap, and are only analogues of those on a surface. The reaction was listed by rule, so the same pair may react faster in another way, and its molecules may never have been made. Each is taken as a monomer, though some, such as BH3 and many of Al's, dimerise. Formulas show which atoms are joined, and no multiple bonds.", "method": {"program": "PySCF 2.15.1, in Gaussian basis sets with density fitting. Elements beyond Kr have scalar-relativistic core potentials, and lighter ones no relativity.", "search": "The learned potential OrbMol-v2 searched each molecule's shapes, conformers and spins. It sought the path from random guesses with the bonds half made, and by drawing the free molecules together, and followed each saddle down on both sides. Isomers of one complex are taken to interconvert freely.", "structures": "The lowest few forms of each molecule and the lowest path's saddles were relaxed in ωB97X-D3(BJ), in def2-TZVP with def2-SVP on C and H. So were that path's intermediates, and the reactants' complex and the deepest one where the potential binds them by over 34 kJ/mol, in one whole spin. That functional also gave the harmonic vibrations (by finite differences), the dipoles, the Mayer bond orders and the Hirshfeld charges, whose free atoms are spherical, spin-restricted Hartree–Fock ones.", "energies": "Single points on those structures in def2-TZVPD, with no counterpoise correction. ωB97M-V is the main method, and each molecule has the spin that is lowest in it. Open shells are unrestricted, and so is a singlet saddle, pair's complex or molecule with a partly filled d shell, where ωB97X-D3(BJ) finds that lower. Those states were tested for stability only in that functional, from which the others start. The d⁰ molecules of Cr, Ru and Os were tested too, unless a doubt says otherwise, but are taken as open shells only where all four functionals prefer that by 8 kJ/mol or more, since exact exchange favours it. Other singlet molecules are restricted and untested. r²SCAN has no exact exchange, and usually puts barriers too low. Spin–orbit coupling is left out, but for the levels of free O, OH and halogen atoms, which are from separate first-order PBE0 runs in our DFT code.", "CCSD(T)": "On restricted Hartree–Fock orbitals with a frozen core, in def2-TZVPP, plus MP2's change on going to def2-QZVPP. It isn't extrapolated to a complete basis. Transition metals' outer s and p shells, and the d shells of Ga to Br and In to I, are correlated in these valence bases with no counterpoise correction, which overbinds their saddles and complexes (by up to 26 kJ/mol, or 39%, in a few tests in MP2).", "thermal_terms": "Ideal gases at 1 bar, of rigid rotors with unscaled harmonic vibrations, each in one conformer. The entropy of modes under about 100 cm⁻¹ is damped by Grimme's formula. All the methods share these terms.", "rates": "Transition-state theory from the free reactants over each saddle, with Eckart's tunnelling. That is in series with their meeting, as hard spheres 5 Å across, and with the products' parting, by detailed balance with such a meeting (or for a single product, with its falling apart at kT/h). They're forward rates, in the limit of high pressure, with any complex in a steady state. An error of 10 kJ/mol changes one eightfold at 300 °C. The shared entropies' error can be tenfold too, and isn't in the spread."}, "known_errors": ["Against measurements on small molecules, ωB97M-V missed three of our five marks. Its reaction enthalpies are off by 7 kJ/mol on average (8%) in 27 cases with no transition metal, which passed, and by 20 (24%) in 14 with one, which missed. Its 16 rates of abstraction are off threefold on average, which passed. Its 12 other rates are off twentyfold, and their changes between like cases by 106%, which missed. The worst are its only two of transition metals: Ti(NMe2)4 with NH3 is ten million times too slow, for no known reason, and Fe(CO)4 with H2, which changes spin, 20,000 times too fast. Its 20 activation energies are off by 7 kJ/mol (42%), which missed. In that order CCSD(T), which lacks that Ti case, is off by 6%, 16%, elevenfold, eightfold and 21%. Four more cases have no calculated rate. Nearly all the rates are of silanes and germanes, and none is of Mo, W, Ru, Rh or Ir, nor of an exchange between centres, a silylation, an addition to an oxo or a transfer of O.", "In 47 random cases with a rate, most of them small, a separate search from other random starts gave one over ten times higher in 1 (2%), by 300,000 times, and over ten times lower in 2.", "DFT refines only the potential's lowest saddle for a stage, unless that fails. "], "molecules": {"VOCl3": {"spin": "singlet", "reacting_bonds": ["V–Cl 2.12 Å, order 1.12"], "charges_e": ["V +0.45"], "dipole_D": 0.34, "symmetry_number": 3}, "SiH3": {"spin": "doublet", "dipole_D": 0.01, "symmetry_number": 3}, "VOCl2": {"spin": "doublet", "charges_e": ["V +0.57"], "dipole_D": 0.05, "symmetry_number": 2}, "SiH3Cl": {"spin": "singlet", "reacting_bonds": ["Si–Cl 2.05 Å, order 1.13"], "charges_e": ["Si +0.34"], "dipole_D": 1.34, "symmetry_number": 3}}, "reaction_enthalpy_at_298_K_kJ_mol": {"ωB97M-V": -173.6, "PW6B95-D3(BJ)": -151.5, "PBE0-D3(BJ)": -138.6, "r²SCAN-D4": -90.8, "CCSD(T)": -136.8, "range": "82.8 kJ/mol, 60% of their mean size", "signs": "agree"}, "of_which_zero_point_kJ_mol": 6.6, "reaction_entropy_at_298_K_J_mol_K": 18.8, "ωB97M-V_reaction_free_energy_at_1_bar_kJ_mol": {"100 °C": -180.4, "200 °C": -181.7, "300 °C": -182.8, "400 °C": -183.9}, "paths": [{"whole_spin": "doublet", "tries": 80, "path": "The lowest found. A lower one may exist.", "stages": [{"no_saddle_in_DFT": "On the potential the free reactants can fall together into the products' complex with no barrier. ωB97X-D3(BJ) single points at 17 places on that approach, from +8 to -264 kJ/mol over those molecules in their lowest spins, rise by 6 kJ/mol, so there may be a barrier of up to about that, but a search from their top found no saddle of this reaction."}], "lowest_complexes_found": [{"what": "the products' complex", "enthalpy_over_the_free_reactants_at_298_K_kJ_mol": {"ωB97M-V": -243.5, "PW6B95-D3(BJ)": -219.0, "PBE0-D3(BJ)": -206.4, "r²SCAN-D4": -153.2, "range": "90.3 kJ/mol, 44% of their mean size", "signs": "agree"}, "entropy_at_298_K_J_mol_K": -130.1, "parting": ["V–Cl 2.42 Å, order 0.46"], "forming": ["Si–Cl 2.13 Å, order 0.88"], "charge_on_the_first_reactants_atoms_e": -0.24, "spin_on_them": 0.99}]}], "rates": {"no_saddle": "The methods enter only by the reaction's free energy, so their agreement says nothing of the rate's error.", "°C": [100, 200, 300, 400], "log10_rate_constant_cm3_per_molecule_and_s": {"hard spheres": [-9.4, -9.3, -9.3, -9.2]}, "ωB97M-V_log10_chance_per_collision": [0.0, 0.0, 0.0, 0.0], "ωB97M-V_limited_at_300_°C_by": "the reactants' meeting, so this is only a ceiling, and the need to line up can make the real rate far lower"}, "doubts": ["Some of these results are doubtful; see the notes after them."], "notes_on_the_results": {"doubts": ["A stage of the doublet path has no saddle in DFT, and its rate takes that stage to be no bottleneck."]}, "run_times": ["search over shapes, conformers and spins, with the learned potential OrbMol-v2, 4 runs (4 to 5 atoms): 12 to 15 s each on 4 vCPUs (AMD EPYC, Intel Xeon).", "ωB97X-D3(BJ) relaxations and vibrations, and single points in four functionals, in PySCF (5 atoms): 162 s on 8 vCPUs (AMD EPYC).", "ωB97X-D3(BJ) relaxations and vibrations, and single points in four functionals, in PySCF, 2 runs (4 to 5 atoms): 22 to 37 s each on 4 vCPUs (AMD EPYC).", "ωB97X-D3(BJ) relaxations and vibrations, and single points in four functionals, in PySCF (4 atoms): 364 s on 16 vCPUs (Intel Xeon).", "search for a reaction's path, with the learned potential OrbMol-v2 (9 atoms): 93 s on 16 vCPUs (Intel Xeon).", "ωB97X-D3(BJ) single points along a path, and a saddle search from its top, in PySCF (9 atoms): 4,754 s on 8 vCPUs (Intel Xeon).", "ωB97X-D3(BJ) relaxation of a complex, its vibrations, and single points in four functionals, in PySCF (9 atoms): 1,146 s on 8 vCPUs (Intel Xeon).", "CCSD(T) in a triple-zeta basis, and MP2 in that and a quadruple-zeta one, in PySCF, 2 runs (4 to 5 atoms): 396 to 532 s each on 8 vCPUs (AMD EPYC, Intel Xeon).", "CCSD(T) in a triple-zeta basis, and MP2 in that and a quadruple-zeta one, in PySCF, 2 runs (4 to 5 atoms): 16 to 24 s each on 4 vCPUs (AMD EPYC)."]}